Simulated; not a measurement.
{"material": "Pbcn Mo₂C(010) on Pmc2₁ AlInN₂(010) [wurtzite (10-10)]", "family": "metals on semiconductors and insulators", "design": {"substrate": "AlInN2", "film": "Mo2C", "fit": 1}, "method": "One abrupt interface between two stoichiometric slabs in vacuum, at 0 K, with the film strained to the substrate. Indices are on the axes of each space group's standard setting. Each crystal was relaxed beforehand in r²SCAN+rVV10 in VASP. The learned potential PET-MAD ranked its faces and endings, and with D3 chose the arrangement, and but for magnetic metals and some other magnets set the film's thinning and inner displacements and each slab's far face, which DFT holds as they are. r²SCAN+rVV10 in our DFT code (PAW, 480 eV, dipole correction) relaxed up to 6 Å on each side of the interface, and the same atoms of each slab alone, for up to three pairs of endings. The values are those of the pair with the highest work of separation less the cost of its two cuts, which is the potential's less what the bare slabs gain in DFT. Band edges are those of the unstrained bulk crystals in HSE06, plus any spin–orbit shift from r²SCAN in VASP, lined up by the atoms' potentials in each slab's middle, and followed to the interface along any field there.", "check_against_measurements": {"summary": "The barriers were compared with published measurements on 249 pairs, whatever face was measured and with a pair's two barriers related by its measured gap, and were 0.45 eV off for electrons and 0.53 for holes (root mean square), with the largest misses on wide gaps. Their differences between two substrates under one metal beat predicting none, though for electrons only narrowly without the gaps of over 5 eV, but those between two metals on one substrate didn't: they were 0.44 eV off against 0.38, though 70% of those measured at 0.2 eV or more had the right sign. The works were compared with those of 62 pairs, mostly from liquid drops on ceramics or glass and then raised by 28% (the median by which the solid metals' calculated surface energies exceed their liquids' measured surface tensions), and were 0.76 J/m² too high on average, most of all on nitrides, SiC and diamond, and their differences were worse than predicting none (1.04 against 0.54 J/m²). The dipole is unchecked. Where two metals' barriers were calculated to differ by 0.65 eV or more, the measured difference was typically a third of that, so a ranking of metals is the calculation's, and may not hold in real contacts. The 25 electron barriers that were calculated at 0.6 eV or less, with 1.5 eV or more for holes, were 0.5 eV too low on average. About a fifth of the library was added after this comparison: most of its magnets, ordered alloys and semimetals, every crystal of over 24 atoms, and those with Pr, Nd or a noble gas. Eleven electron barriers with those metals, seven of them Cr's, were then 0.77 eV off, or 0.43 without Cr on BN, which was 2.2 eV too low. Three more were stopped unfinished.", "properties": {"electron barrier": {"bar": "missed, with an error in a change of substrate of 0.63 eV, against a bar of 0.40 and 1.31 for predicting no change", "least_change_taken_as_resolved": "0.65 eV"}, "hole barrier": {"bar": "missed, with an error in a change of substrate of 0.80 eV, against a bar of 0.40 and 1.71 for predicting no change", "least_change_taken_as_resolved": "0.8 eV"}}, "failed": {"a barrier's change between two metals on one substrate": "an error of 0.44 eV, against a bar of 0.40 and 0.38 for predicting no change", "work of separation": "an error in a change of 1.04 J/m², against a bar of 0.45 and 0.54 for predicting no change"}}, "known_limit": "Against measurements of liquid metals on crystals with a gap, this method's works of separation did worse than predicting no change. They are those of ideal, clean faces, and can be many times the measured ones, above all on diamond, SiC and nitrides.", "warnings": ["Under this face, AlInN₂'s ordered cell has planes with unlike shares of In and Al, where a random alloy's are alike. So its bare levels and the values belong to this ordering and ending, and needn't be the alloy's.", "AlInN₂ is a small ordered cell, which stands for a crystal whose mixed atoms are usually disordered. Its gap and band edges may differ from a random one's by a few tenths of an eV.", "Nothing tests how far the two crystals would react in time, or whether this interface could be grown. Other faces, endings or oxygen contents can give very different values."], "caution": "Some of these results are doubtful; see the notes after them.", "substrate": {"formula": "AlInN2", "space_group": "Pmc2_1", "lattice_lengths_A": [3.288, 5.762, 5.368], "face": "(010)", "cells_in_the_ending": 1, "outer_planes_before_relaxing": "InN, AlN at 1.0 Å, AlN at 2.7 Å", "on_the_relaxed_bare_face": "each element's outermost atom lies at a depth of 0.0 Å for N, 0.1 Å for In and 0.8 Å for Al", "hse06_gap_eV": 2.51, "r2scan_rvv10_gap_without_spin_orbit_coupling_eV": 1.75, "spin_orbit_coupling_included": true, "bare_ionisation_energy_eV": 6.04, "bare_electron_affinity_eV": 3.53}, "film": {"formula": "Mo2C", "space_group": "Pbcn", "lattice_lengths_A": [4.721, 6.046, 5.207], "face": "(010)", "cells_in_the_ending": 1, "outer_planes_before_relaxing": "Mo₂C, Mo₂C at 1.5 Å", "on_the_relaxed_bare_face": "each element's outermost atom lies at a depth of 0.0 Å for C and 0.2 Å for Mo", "note": "The lattice lengths are the unstrained crystal's, and the bare levels the strained film's.", "bare_work_function_eV": 4.33}, "fit": "2 cells of Mo₂C(010) on 3 of AlInN₂(010), with [001] along [001], in 53.0 Å² and 144 atoms; the film is strained by +4.5% and +3.1% in the plane and −3.7% along its normal", "values": {"electron_barrier_eV": 0.22, "hole_barrier_eV": 2.29, "work_of_separation_J_per_m2": 3.15, "shortest_distance_across_A": 1.95, "interface_dipole_eV": 0.58}, "standard_errors": {"electron_barrier_eV": 0.2, "hole_barrier_eV": 0.2, "interface_dipole_eV": 0.2}, "definitions": {"electron_barrier_eV": "The substrate's conduction edge less the Fermi level.", "hole_barrier_eV": "The Fermi level less the substrate's valence edge.", "work_of_separation_J_per_m2": "The energy to part the interface into two relaxed slabs, with the film still strained.", "shortest_distance_across_A": "The shortest distance between an atom of the substrate and one of the film.", "interface_dipole_eV": "How far joining raises the film's levels against the substrate's, from where a common vacuum level puts them.", "standard_errors": "Rough allowances for tied endings, a field in a slab, charge in r²SCAN's bands or a semimetal's gap on the k-mesh. They aren't statistical, and leave out the method's own error."}, "search": ["the learned potential PET-MAD, with D3's dispersion, relaxed 32 placings of 2 pairs of endings, and has a work of separation of 3.14 J/m² for this one", "AlInN₂ ends, before relaxing and in one cell of its face, in InN, AlN at 1.0 Å, AlN at 2.7 Å", "Mo₂C ends, before relaxing and in one cell of its face, in Mo₂C, Mo₂C at 1.5 Å", "AlInN₂'s indices are on its ordered cell's axes, and its (010) is the (10-10) face of its parent wurtzite"], "other_endings": ["in the same DFT with Mo₂C ending in another arrangement of the same planes, which ranks 0.27 J/m² behind: electron barrier 0.16 eV, hole barrier 2.35 eV, dipole +0.47 eV and work of separation 2.80 J/m², with a bare work function of 4.16 eV for Mo₂C and Mo–N nearest across (its joined cell's furthest atom, of N, moved 0.32 Å; less sure, for charge in r²SCAN's own bands)"], "bonding": "shortest distance across 1.95 Å (Mo–N, the film's atom first); contacts within 1.17 times their covalent radii and 0.7 Å of both atoms' shortest: Mo–N 9.4 per nm² at 1.95–2.51 Å, C–In 5.7 per nm² at 2.17–2.53 Å, Mo–In 3.8 per nm² at 2.77–2.94 Å, Mo–Al 3.8 per nm² at 2.97–3.09 Å", "structure": {"cell_A": [[0.0, 5.368, 0.0], [-9.864, 0.0, 0.0], [0.0, 0.0, 46.08]], "symbols": "In N Al N N Al N In In N Al N N Al N In In N Al N N Al N In In N Al N N Al N In In N Al N N Al N In In N Al N N Al N In In N Al N N Al N In In N Al N N Al N In In N Al N N Al N In In N Al N N Al N In In N Al N N Al N In In N Al N N Al N In Mo Mo C C Mo Mo Mo Mo C C Mo Mo Mo Mo C C Mo Mo Mo Mo C C Mo Mo Mo Mo C C Mo Mo Mo Mo C C Mo Mo Mo Mo C C Mo Mo Mo Mo C C Mo Mo", "substrate_atoms": 96, "positions_from_the_learned_potential_A": [[-6.58, 5.17, 6.76], [-6.58, 3.13, 6.61], [-4.93, 2.66, 7.39], [-4.93, 0.78, 7.63], [-4.93, 3.48, 9.15], [-4.93, 5.35, 9.37], [-6.58, 0.51, 10.18], [-6.58, 2.69, 10.25], [-6.58, 5.36, 12.28], [-6.58, 3.18, 12.36], [-4.93, 2.67, 13.22], [-4.93, 0.8, 13.38], [-4.93, 3.48, 14.92], [-4.93, 5.36, 15.07], [-6.58, 0.5, 15.93], [-6.58, 2.68, 16.01], [-6.58, 5.36, 18.04], [-6.58, 3.18, 18.12], [-4.93, 2.67, 18.98], [-4.93, 0.8, 19.14], [-4.93, 3.48, 20.68], [-4.93, 5.36, 20.83], [-6.58, 0.5, 21.7], [-6.58, 2.68, 21.78], [-6.56, 5.36, 23.78], [-6.57, 3.18, 23.88], [-4.9, 2.64, 24.69], [-4.93, 0.76, 24.94], [-4.87, 3.41, 26.38], [-4.91, 5.25, 26.6], [-6.56, 0.36, 27.61], [-6.58, 2.64, 27.31], [-3.29, 5.17, 6.76], [-3.29, 3.13, 6.61], [-1.64, 2.66, 7.39], [-1.65, 0.78, 7.63], [-1.65, 3.48, 9.15], [-1.64, 5.35, 9.37], [-3.29, 0.51, 10.18], [-3.29, 2.69, 10.25], [-3.29, 5.36, 12.28], [-3.29, 3.18, 12.36], [-1.64, 2.67, 13.22], [-1.64, 0.8, 13.38], [-1.64, 3.48, 14.92], [-1.64, 5.36, 15.07], [-3.29, 0.5, 15.93], [-3.29, 2.68, 16.01], [-3.29, 5.36, 18.04], [-3.29, 3.18, 18.12], [-1.64, 2.67, 18.98], [-1.64, 0.8, 19.14], [-1.64, 3.48, 20.68], [-1.64, 5.36, 20.83], [-3.29, 0.5, 21.7], [-3.29, 2.68, 21.78], [-3.29, 5.36, 23.78], [-3.27, 3.18, 23.87], [-1.63, 2.69, 24.75], [-1.67, 0.81, 24.92], [-1.64, 3.52, 26.44], [-1.7, 0.02, 26.6], [-3.36, 0.4, 27.65], [-3.28, 2.63, 27.62], [-0.0, 5.17, 6.76], [-0.0, 3.13, 6.61], [-8.22, 2.66, 7.39], [-8.22, 0.78, 7.63], [-8.22, 3.48, 9.15], [-8.22, 5.35, 9.37], [-0.0, 0.51, 10.18], [-0.0, 2.69, 10.25], [0.0, 5.36, 12.28], [0.0, 3.18, 12.36], [-8.22, 2.67, 13.22], [-8.22, 0.8, 13.38], [-8.22, 3.48, 14.92], [-8.22, 5.36, 15.07], [0.0, 0.5, 15.93], [0.0, 2.68, 16.01], [0.0, 5.36, 18.04], [0.0, 3.18, 18.12], [-8.22, 2.67, 18.98], [-8.22, 0.8, 19.14], [-8.22, 3.48, 20.68], [-8.22, 5.36, 20.83], [0.0, 0.5, 21.7], [0.0, 2.68, 21.78], [-0.02, 0.02, 23.8], [-0.01, 3.2, 23.87], [-8.24, 2.69, 24.68], [-8.2, 0.82, 24.88], [-8.24, 3.55, 26.37], [-8.2, 0.06, 26.56], [-9.84, 0.6, 27.43], [-9.82, 3.09, 27.72], [-0.53, 3.73, 39.31], [-2.41, 1.9, 39.31], [-1.47, 0.13, 39.47], [-8.87, 2.81, 38.13], [-0.23, 1.08, 37.99], [-2.7, 4.54, 37.98], [-2.7, 1.89, 36.61], [-0.24, 3.74, 36.61], [-8.87, 0.13, 36.57], [-1.47, 2.82, 35.13], [-2.7, 4.57, 35.14], [-0.24, 1.07, 35.15], [-0.25, 3.73, 33.66], [-2.68, 1.87, 33.69], [-1.46, 0.12, 33.7], [-8.88, 2.81, 32.25], [-0.21, 1.02, 32.24], [-2.68, 4.57, 32.22], [-2.68, 1.88, 30.94], [-0.23, 3.68, 30.75], [-8.88, 0.12, 30.66], [-1.56, 2.68, 29.44], [-2.53, 4.63, 29.45], [-0.45, 0.82, 29.32], [-5.47, 3.73, 39.31], [-7.34, 1.9, 39.31], [-6.4, 0.13, 39.47], [-3.93, 2.81, 38.13], [-5.16, 1.08, 37.99], [-7.63, 4.54, 37.98], [-7.63, 1.89, 36.61], [-5.18, 3.74, 36.61], [-3.94, 0.13, 36.57], [-6.4, 2.82, 35.13], [-7.63, 4.57, 35.14], [-5.17, 1.07, 35.15], [-5.18, 3.77, 33.68], [-7.62, 1.88, 33.67], [-6.4, 0.14, 33.69], [-3.95, 2.82, 32.3], [-5.21, 1.06, 32.18], [-7.63, 4.59, 32.21], [-7.59, 1.86, 30.89], [-5.19, 3.75, 30.87], [-3.92, 0.14, 30.73], [-6.37, 2.78, 29.48], [-7.35, 4.63, 29.45], [-5.26, 0.99, 29.38]], "relaxed_positions_A": [[-6.58, 5.17, 6.76], [-6.58, 3.13, 6.61], [-4.93, 2.66, 7.39], [-4.93, 0.78, 7.63], [-4.93, 3.48, 9.15], [-4.93, 5.35, 9.37], [-6.58, 0.51, 10.18], [-6.58, 2.69, 10.25], [-6.58, 5.36, 12.28], [-6.58, 3.18, 12.36], [-4.93, 2.67, 13.22], [-4.93, 0.8, 13.38], [-4.93, 3.48, 14.92], [-4.93, 5.36, 15.07], [-6.58, 0.5, 15.93], [-6.58, 2.68, 16.01], [-6.58, 5.36, 18.04], [-6.58, 3.18, 18.12], [-4.93, 2.67, 18.98], [-4.93, 0.8, 19.14], [-4.93, 3.48, 20.68], [-4.93, 5.36, 20.83], [-6.58, 0.5, 21.7], [-6.58, 2.68, 21.78], [-6.58, 5.36, 23.8], [-6.58, 3.18, 23.86], [-4.91, 2.65, 24.7], [-4.94, 0.78, 24.93], [-4.9, 3.43, 26.36], [-4.94, 5.27, 26.61], [-6.56, 0.36, 27.61], [-6.61, 2.64, 27.29], [-3.29, 5.17, 6.76], [-3.29, 3.13, 6.61], [-1.64, 2.66, 7.39], [-1.65, 0.78, 7.63], [-1.65, 3.48, 9.15], [-1.64, 5.35, 9.37], [-3.29, 0.51, 10.18], [-3.29, 2.69, 10.25], [-3.29, 5.36, 12.28], [-3.29, 3.18, 12.36], [-1.64, 2.67, 13.22], [-1.64, 0.8, 13.38], [-1.64, 3.48, 14.92], [-1.64, 5.36, 15.07], [-3.29, 0.5, 15.93], [-3.29, 2.68, 16.01], [-3.29, 5.36, 18.04], [-3.29, 3.18, 18.12], [-1.64, 2.67, 18.98], [-1.64, 0.8, 19.14], [-1.64, 3.48, 20.68], [-1.64, 5.36, 20.83], [-3.29, 0.5, 21.7], [-3.29, 2.68, 21.78], [-3.29, 5.36, 23.81], [-3.28, 3.19, 23.86], [-1.65, 2.71, 24.79], [-1.69, 0.83, 24.95], [-1.64, 3.56, 26.46], [-1.73, 0.06, 26.66], [-3.41, 0.43, 27.67], [-3.31, 2.67, 27.65], [-0.0, 5.17, 6.76], [-0.0, 3.13, 6.61], [-8.22, 2.66, 7.39], [-8.22, 0.78, 7.63], [-8.22, 3.48, 9.15], [-8.22, 5.35, 9.37], [-0.0, 0.51, 10.18], [-0.0, 2.69, 10.25], [0.0, 5.36, 12.28], [0.0, 3.18, 12.36], [-8.22, 2.67, 13.22], [-8.22, 0.8, 13.38], [-8.22, 3.48, 14.92], [-8.22, 5.36, 15.07], [0.0, 0.5, 15.93], [0.0, 2.68, 16.01], [0.0, 5.36, 18.04], [0.0, 3.18, 18.12], [-8.22, 2.67, 18.98], [-8.22, 0.8, 19.14], [-8.22, 3.48, 20.68], [-8.22, 5.36, 20.83], [0.0, 0.5, 21.7], [0.0, 2.68, 21.78], [-0.03, 0.03, 23.84], [-0.03, 3.21, 23.86], [-8.26, 2.71, 24.68], [-8.21, 0.84, 24.9], [-8.25, 3.58, 26.33], [-8.2, 0.07, 26.6], [-9.86, 0.67, 27.45], [-9.79, 3.16, 27.74], [-0.5, 3.69, 39.4], [-2.38, 1.86, 39.4], [-1.44, 0.09, 39.56], [-8.84, 2.78, 38.22], [-0.2, 1.05, 38.07], [-2.67, 4.5, 38.07], [-2.66, 1.85, 36.7], [-0.21, 3.71, 36.7], [-8.84, 0.09, 36.65], [-1.44, 2.78, 35.22], [-2.66, 4.53, 35.23], [-0.21, 1.03, 35.23], [-0.22, 3.69, 33.74], [-2.65, 1.84, 33.76], [-1.42, 0.08, 33.76], [-8.87, 2.78, 32.31], [-0.15, 0.99, 32.29], [-2.72, 4.53, 32.3], [-2.65, 1.86, 30.98], [-0.04, 3.6, 30.64], [-8.82, 0.13, 30.68], [-1.56, 2.7, 29.48], [-2.51, 4.56, 29.52], [-0.41, 0.84, 29.35], [-5.43, 3.69, 39.4], [-7.31, 1.86, 39.4], [-6.37, 0.09, 39.56], [-3.9, 2.78, 38.22], [-5.13, 1.05, 38.07], [-7.6, 4.5, 38.07], [-7.6, 1.85, 36.7], [-5.14, 3.71, 36.7], [-3.9, 0.09, 36.65], [-6.37, 2.78, 35.22], [-7.6, 4.53, 35.23], [-5.14, 1.03, 35.23], [-5.17, 3.72, 33.74], [-7.58, 1.88, 33.73], [-6.37, 0.11, 33.76], [-3.93, 2.78, 32.35], [-5.16, 1.05, 32.25], [-7.63, 4.57, 32.3], [-7.59, 1.88, 30.88], [-5.15, 3.72, 30.85], [-3.9, 0.13, 30.78], [-6.31, 2.74, 29.44], [-7.29, 4.6, 29.53], [-5.18, 1.0, 29.36]], "largest_force_eV_per_A": 0.057}, "notes_on_the_results": {"warnings": ["The Fermi level has reached r²SCAN's own conduction band, whose carriers hold it back, so the barriers are less sure. The edges are read just behind the relaxed atoms."]}, "run_times": ["structure search with the learned potential PET-MAD and D3 (144 atoms): 354 s on 16 vCPUs (AMD EPYC).", "r²SCAN+rVV10 potentials and edges of a bulk crystal in our DFT code (8 atoms): 5 s on 16 vCPUs (AMD EPYC).", "HSE06 band edges of a bulk crystal in our DFT code (8 atoms): 9 s on 16 vCPUs (AMD EPYC).", "r²SCAN+rVV10 relaxation of a slab in our DFT code, 5 runs (48 to 144 atoms): 63 to 405 s each on 16 vCPUs (AMD EPYC, Intel Xeon).", "r²SCAN+rVV10 single point of a slab in our DFT code, 5 runs (48 to 144 atoms): 21 to 245 s each on 16 vCPUs (AMD EPYC)."]}